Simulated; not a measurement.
{"material": "P6₃/mmc GaS(0001) on I-42d CuInTe₂(001)", "family": "junctions of semiconductors and insulators", "design": {"substrate": "CuInTe2", "film": "GaS", "fit": 1}, "method": "One abrupt interface between two stoichiometric slabs in vacuum, at 0 K, with the film strained to the substrate. Indices are on the axes of each space group's standard setting. Each crystal was relaxed beforehand in r²SCAN+rVV10 in VASP. The learned potential PET-MAD ranked its faces and endings, and with D3 chose the arrangement, and but for magnetic metals and some other magnets set the film's thinning and inner displacements and each slab's far face, which DFT holds as they are. r²SCAN+rVV10 in our DFT code (PAW, 480 eV, dipole correction) relaxed up to 6 Å on each side of the interface, and the same atoms of each slab alone, for up to three pairs of endings. The values are those of the pair with the highest work of separation less the cost of its two cuts, which is the potential's less what the bare slabs gain in DFT. Band edges are those of the unstrained bulk crystals in HSE06, plus any spin–orbit shift from r²SCAN in VASP, lined up by the atoms' potentials in each slab's middle, and followed to the interface along any field there.", "check_against_measurements": {"summary": "The valence offsets were compared with published measurements on 103 pairs, whatever face was measured, and the conduction offsets on 40, many of them derived from measured gaps. They were 0.91 and 0.93 eV off (root mean square). Half of the valence offsets were within 0.38 eV, but 19 missed by over 1 eV, and the worst by 3.9 eV. Sorted afterwards, those with a face that is said to be made neutral by a partly filled plane, or with a warning of a field, did no better than predicting no change, and those with a gap of over 6 eV were about 1.2 eV off. The work and the dipole are unchecked. About a fifth of the library was added after this comparison: most of its magnets, ordered alloys and semimetals, every crystal of over 24 atoms, and those with Pr, Nd or a noble gas.", "properties": {"valence offset": {"bar": "missed, with a mean error in a change of 0.92 eV, against a bar of 0.35 and 1.76 for predicting no change", "least_change_taken_as_resolved": "0.95 eV"}, "conduction offset": {"bar": "missed, with a mean error in a change of 0.70 eV, against a bar of 0.35 and 1.42 for predicting no change", "least_change_taken_as_resolved": "0.95 eV"}}}, "known_limit": "Our DFT code often warns that a k-mesh, which is shifted off Γ, lacks the crystal's symmetry. For 107 bulk crystals with that warning, the HSE06 gaps were within 0.1 eV of VASP's. Its effect on the slabs is untested.", "warnings": ["Nothing tests how far the two crystals would react in time, or whether this interface could be grown. Other faces, endings or oxygen contents can give very different values."], "caution": "Some of these results are doubtful; see the notes after them.", "substrate": {"formula": "CuInTe2", "space_group": "I-42d", "lattice_lengths_A": [6.209, 6.209, 12.407], "face": "(001)", "cells_in_the_ending": 1, "outer_planes_before_relaxing": "Te, CuIn at 1.6 Å (the cut goes through a plane of Te₂, and leaves it partly filled, with Te)", "on_the_relaxed_bare_face": "each element's outermost atom lies at a depth of 0.0 Å for Te, 2.0 Å for Cu and 2.1 Å for In", "hse06_gap_eV": 0.83, "r2scan_rvv10_gap_without_spin_orbit_coupling_eV": 0.46, "spin_orbit_coupling_included": true, "bare_ionisation_energy_eV": 5.65, "bare_electron_affinity_eV": 4.82}, "film": {"formula": "GaS", "space_group": "P6_3/mmc", "lattice_lengths_A": [3.578, 3.578, 15.471], "face": "(0001)", "cells_in_the_ending": 1, "outer_planes_before_relaxing": "S, Ga at 1.1 Å", "on_the_relaxed_bare_face": "each element's outermost atom lies at a depth of 0.0 Å for S and 1.0 Å for Ga", "note": "The lattice lengths are the unstrained crystal's, and the bare levels the strained film's.", "hse06_gap_eV": 2.28, "r2scan_rvv10_gap_without_spin_orbit_coupling_eV": 1.82, "spin_orbit_coupling_included": true, "bare_ionisation_energy_eV": 6.09, "bare_electron_affinity_eV": 3.81}, "fit": "10 cells of GaS(0001) on 3 of CuInTe₂(001), with [1-100] along [100], in 115.6 Å² and 216 atoms; the film is strained by +4.1% and +0.2% in the plane and −1.0% along its normal", "values": {"valence_offset_eV": -0.47, "conduction_offset_eV": 0.98, "work_of_separation_J_per_m2": 0.13, "shortest_distance_across_A": 3.52, "interface_dipole_eV": -0.03, "alignment": "straddling (type I), with the lower conduction edge in CuInTe₂ and the higher valence edge in CuInTe₂"}, "standard_errors": {}, "definitions": {"valence_offset_eV": "The film's valence edge less the substrate's.", "conduction_offset_eV": "The film's conduction edge less the substrate's.", "work_of_separation_J_per_m2": "The energy to part the interface into two relaxed slabs, with the film still strained.", "shortest_distance_across_A": "The shortest distance between an atom of the substrate and one of the film.", "interface_dipole_eV": "How far joining raises the film's levels against the substrate's, from where a common vacuum level puts them."}, "search": ["the learned potential PET-MAD, with D3's dispersion, relaxed 32 placings, and has a work of separation of 0.13 J/m² for this one", "CuInTe₂ ends, before relaxing and in one cell of its face, in Te, CuIn at 1.6 Å (the cut goes through a plane of Te₂, and leaves it partly filled, with Te)", "GaS ends, before relaxing and in one cell of its face, in S, Ga at 1.1 Å"], "other_endings": [], "bonding": "shortest distance across 3.52 Å (S–Te, the film's atom first); contacts within 1.17 times their covalent radii and 0.7 Å of both atoms' shortest: none", "structure": {"cell_A": [[6.209, 0.0, 0.0], [0.0, 18.626, 0.0], [0.0, 0.0, 64.0]], "symbols": "Te Cu In Te Te Cu In Te Te Cu In Te Te Cu In Te Te Cu In Te Te Cu In Te Te Cu In Te Te Cu In Te Te Cu In Te Te Cu In Te Te Cu In Te Te Cu In Te Te Cu In Te Te Cu In Te Te Cu In Te Te Cu In Te Te Cu In Te Te Cu In Te Te Cu In Te Te Cu In Te Te Cu In Te Te Cu In Te Te Cu In Te Te Cu In Te S Ga Ga S S Ga Ga S S Ga Ga S S Ga Ga S S Ga Ga S S Ga Ga S S Ga Ga S S Ga Ga S S Ga Ga S S Ga Ga S S Ga Ga S S Ga Ga S S Ga Ga S S Ga Ga S S Ga Ga S S Ga Ga S S Ga Ga S S Ga Ga S S Ga Ga S S Ga Ga S S Ga Ga S S Ga Ga S S Ga Ga S S Ga Ga S S Ga Ga S S Ga Ga S S Ga Ga S S Ga Ga S S Ga Ga S S Ga Ga S", "substrate_atoms": 96, "positions_from_the_learned_potential_A": [[1.67, 4.45, 7.66], [0.49, 3.67, 9.69], [2.63, 5.71, 9.78], [4.74, 4.44, 11.14], [1.56, 1.75, 11.09], [3.12, 3.09, 12.66], [0.0, 6.25, 12.71], [4.44, 1.55, 14.24], [1.76, 4.66, 14.24], [3.1, 6.21, 15.79], [6.21, 3.1, 15.79], [1.55, 1.34, 17.34], [4.66, 4.87, 17.34], [6.21, 6.21, 18.89], [3.1, 3.1, 18.89], [1.34, 4.66, 20.44], [4.87, 1.55, 20.44], [6.21, 3.1, 21.99], [3.1, 6.21, 21.99], [4.66, 4.44, 23.54], [1.55, 1.76, 23.54], [3.1, 3.1, 25.1], [6.21, 6.21, 25.1], [4.44, 1.55, 26.65], [1.76, 4.66, 26.65], [3.09, 6.2, 28.23], [6.21, 3.15, 28.18], [1.46, 1.32, 29.75], [4.62, 4.82, 29.8], [5.71, 0.52, 31.21], [3.59, 2.55, 31.12], [4.66, 1.41, 33.27], [1.67, 10.66, 7.66], [0.49, 9.88, 9.69], [2.63, 11.92, 9.78], [4.74, 10.65, 11.14], [1.56, 7.95, 11.09], [3.12, 9.3, 12.66], [0.0, 12.46, 12.71], [4.44, 7.76, 14.24], [1.76, 10.87, 14.24], [3.1, 12.42, 15.79], [6.21, 9.31, 15.79], [1.55, 7.55, 17.34], [4.66, 11.08, 17.34], [6.21, 12.42, 18.89], [3.1, 9.31, 18.89], [1.34, 10.87, 20.44], [4.87, 7.76, 20.44], [6.21, 9.31, 21.99], [3.1, 12.42, 21.99], [4.66, 10.65, 23.54], [1.55, 7.97, 23.54], [3.1, 9.31, 25.1], [6.21, 12.42, 25.1], [4.44, 7.76, 26.65], [1.76, 10.87, 26.65], [3.09, 12.41, 28.22], [6.21, 9.35, 28.16], [1.44, 7.52, 29.74], [4.62, 11.04, 29.77], [5.67, 6.74, 31.2], [3.56, 8.77, 31.07], [4.64, 7.7, 33.24], [1.67, 16.86, 7.66], [0.49, 16.09, 9.69], [2.63, 18.13, 9.78], [4.74, 16.86, 11.14], [1.56, 14.16, 11.09], [3.12, 15.51, 12.66], [0.0, 0.04, 12.71], [4.44, 13.97, 14.24], [1.76, 17.07, 14.24], [3.1, 18.63, 15.79], [6.21, 15.52, 15.79], [1.55, 13.76, 17.34], [4.66, 17.29, 17.34], [6.21, 18.63, 18.89], [3.1, 15.52, 18.89], [1.34, 17.07, 20.44], [4.87, 13.97, 20.44], [6.21, 15.52, 21.99], [3.1, 18.63, 21.99], [4.66, 16.86, 23.54], [1.55, 14.18, 23.54], [3.1, 15.52, 25.1], [6.21, 18.63, 25.1], [4.44, 13.97, 26.65], [1.76, 17.07, 26.65], [3.1, 18.61, 28.23], [6.21, 15.56, 28.17], [1.46, 13.73, 29.74], [4.63, 17.25, 29.8], [5.69, 12.93, 31.18], [3.58, 14.97, 31.09], [4.64, 13.82, 33.23], [5.85, 7.77, 56.34], [0.65, 9.63, 55.3], [0.65, 9.63, 52.85], [5.85, 7.77, 51.81], [0.64, 9.63, 48.68], [5.83, 7.76, 47.64], [5.84, 7.77, 45.2], [0.64, 9.63, 44.16], [5.85, 7.76, 41.02], [0.65, 9.63, 39.98], [0.65, 9.63, 37.53], [5.85, 7.75, 36.53], [5.85, 11.5, 56.34], [0.65, 13.36, 55.3], [0.65, 13.36, 52.85], [5.85, 11.5, 51.81], [0.64, 13.35, 48.68], [5.83, 11.49, 47.64], [5.84, 11.49, 45.2], [0.64, 13.35, 44.16], [5.85, 11.49, 41.02], [0.65, 13.35, 39.98], [0.64, 13.34, 37.54], [5.84, 11.49, 36.48], [2.74, 9.63, 56.34], [3.76, 11.49, 55.3], [3.76, 11.5, 52.85], [2.75, 9.63, 51.81], [3.74, 11.49, 48.68], [2.73, 9.63, 47.64], [2.73, 9.63, 45.2], [3.74, 11.49, 44.16], [2.74, 9.62, 41.02], [3.76, 11.49, 39.97], [3.75, 11.49, 37.53], [2.74, 9.62, 36.48], [5.85, 15.22, 56.34], [0.65, 17.08, 55.3], [0.65, 17.08, 52.85], [5.85, 15.22, 51.81], [0.64, 17.08, 48.68], [5.83, 15.22, 47.64], [5.84, 15.22, 45.2], [0.64, 17.08, 44.16], [5.85, 15.21, 41.02], [0.65, 17.07, 39.98], [0.66, 17.07, 37.54], [5.85, 15.22, 36.5], [2.74, 13.36, 56.34], [3.76, 15.22, 55.3], [3.76, 15.22, 52.85], [2.75, 13.36, 51.81], [3.74, 15.22, 48.68], [2.73, 13.35, 47.64], [2.73, 13.35, 45.2], [3.74, 15.22, 44.16], [2.74, 13.35, 41.02], [3.75, 15.21, 39.97], [3.75, 15.21, 37.53], [2.72, 13.35, 36.49], [5.85, 0.32, 56.34], [0.65, 2.18, 55.3], [0.65, 2.18, 52.85], [5.85, 0.32, 51.81], [0.64, 2.18, 48.68], [5.83, 0.31, 47.64], [5.84, 0.32, 45.2], [0.64, 2.18, 44.16], [5.85, 0.31, 41.02], [0.65, 2.17, 39.98], [0.64, 2.18, 37.53], [5.84, 0.31, 36.5], [2.74, 17.08, 56.34], [3.76, 0.32, 55.3], [3.76, 0.32, 52.85], [2.75, 17.08, 51.81], [3.74, 0.31, 48.68], [2.73, 17.08, 47.64], [2.73, 17.08, 45.2], [3.74, 0.32, 44.16], [2.74, 17.08, 41.02], [3.76, 0.31, 39.97], [3.74, 0.31, 37.53], [2.74, 17.07, 36.48], [5.85, 4.05, 56.34], [0.65, 5.91, 55.3], [0.65, 5.91, 52.85], [5.85, 4.05, 51.81], [0.64, 5.9, 48.68], [5.83, 4.04, 47.64], [5.84, 4.04, 45.2], [0.64, 5.9, 44.16], [5.85, 4.04, 41.02], [0.65, 5.89, 39.98], [0.65, 5.88, 37.54], [5.84, 4.04, 36.48], [2.74, 2.18, 56.34], [3.76, 4.04, 55.3], [3.76, 4.05, 52.85], [2.75, 2.18, 51.81], [3.74, 4.04, 48.68], [2.73, 2.18, 47.64], [2.73, 2.18, 45.2], [3.74, 4.04, 44.16], [2.74, 2.17, 41.02], [3.76, 4.04, 39.98], [3.75, 4.03, 37.53], [2.73, 2.18, 36.49], [2.74, 5.91, 56.34], [3.76, 7.77, 55.3], [3.76, 7.77, 52.85], [2.75, 5.91, 51.81], [3.74, 7.77, 48.68], [2.73, 5.9, 47.64], [2.73, 5.9, 45.2], [3.74, 7.77, 44.16], [2.74, 5.9, 41.02], [3.75, 7.76, 39.98], [3.74, 7.76, 37.53], [2.74, 5.89, 36.48]], "relaxed_positions_A": [[1.67, 4.45, 7.66], [0.49, 3.67, 9.69], [2.63, 5.71, 9.78], [4.74, 4.44, 11.14], [1.56, 1.75, 11.09], [3.12, 3.09, 12.66], [0.0, 6.25, 12.71], [4.44, 1.55, 14.24], [1.76, 4.66, 14.24], [3.1, 6.21, 15.79], [6.21, 3.1, 15.79], [1.55, 1.34, 17.34], [4.66, 4.87, 17.34], [6.21, 6.21, 18.89], [3.1, 3.1, 18.89], [1.34, 4.66, 20.44], [4.87, 1.55, 20.44], [6.21, 3.1, 21.99], [3.1, 6.21, 21.99], [4.66, 4.44, 23.54], [1.55, 1.76, 23.54], [3.1, 3.1, 25.1], [6.21, 6.21, 25.1], [4.44, 1.55, 26.65], [1.76, 4.66, 26.65], [3.08, 6.2, 28.21], [6.2, 3.15, 28.19], [1.47, 1.33, 29.74], [4.61, 4.85, 29.8], [5.72, 0.52, 31.18], [3.57, 2.59, 31.16], [4.65, 1.38, 33.24], [1.67, 10.66, 7.66], [0.49, 9.88, 9.69], [2.63, 11.92, 9.78], [4.74, 10.65, 11.14], [1.56, 7.95, 11.09], [3.12, 9.3, 12.66], [0.0, 12.46, 12.71], [4.44, 7.76, 14.24], [1.76, 10.87, 14.24], [3.1, 12.42, 15.79], [6.21, 9.31, 15.79], [1.55, 7.55, 17.34], [4.66, 11.08, 17.34], [6.21, 12.42, 18.89], [3.1, 9.31, 18.89], [1.34, 10.87, 20.44], [4.87, 7.76, 20.44], [6.21, 9.31, 21.99], [3.1, 12.42, 21.99], [4.66, 10.65, 23.54], [1.55, 7.97, 23.54], [3.1, 9.31, 25.1], [6.21, 12.42, 25.1], [4.44, 7.76, 26.65], [1.76, 10.87, 26.65], [3.08, 12.42, 28.21], [6.2, 9.36, 28.18], [1.45, 7.53, 29.73], [4.62, 11.06, 29.77], [5.69, 6.74, 31.17], [3.54, 8.82, 31.11], [4.67, 7.7, 33.22], [1.67, 16.86, 7.66], [0.49, 16.09, 9.69], [2.63, 18.13, 9.78], [4.74, 16.86, 11.14], [1.56, 14.16, 11.09], [3.12, 15.51, 12.66], [0.0, 0.04, 12.71], [4.44, 13.97, 14.24], [1.76, 17.07, 14.24], [3.1, 18.63, 15.79], [6.21, 15.52, 15.79], [1.55, 13.76, 17.34], [4.66, 17.29, 17.34], [6.21, 18.63, 18.89], [3.1, 15.52, 18.89], [1.34, 17.07, 20.44], [4.87, 13.97, 20.44], [6.21, 15.52, 21.99], [3.1, 18.63, 21.99], [4.66, 16.86, 23.54], [1.55, 14.18, 23.54], [3.1, 15.52, 25.1], [6.21, 18.63, 25.1], [4.44, 13.97, 26.65], [1.76, 17.07, 26.65], [3.08, 18.62, 28.22], [6.19, 15.57, 28.18], [1.47, 13.75, 29.73], [4.62, 17.27, 29.79], [5.72, 12.93, 31.15], [3.57, 15.01, 31.14], [4.61, 13.75, 33.2], [5.85, 7.77, 56.33], [0.65, 9.63, 55.28], [0.65, 9.63, 52.84], [5.85, 7.77, 51.8], [0.64, 9.63, 48.67], [5.83, 7.76, 47.63], [5.83, 7.76, 45.19], [0.64, 9.63, 44.14], [5.85, 7.76, 41.01], [0.65, 9.63, 39.97], [0.66, 9.64, 37.53], [5.85, 7.75, 36.54], [5.85, 11.49, 56.33], [0.65, 13.36, 55.28], [0.65, 13.36, 52.84], [5.85, 11.49, 51.8], [0.64, 13.35, 48.67], [5.83, 11.49, 47.63], [5.83, 11.49, 45.19], [0.64, 13.35, 44.14], [5.85, 11.48, 41.01], [0.65, 13.35, 39.97], [0.64, 13.35, 37.54], [5.85, 11.49, 36.48], [2.74, 9.63, 56.33], [3.76, 11.49, 55.28], [3.75, 11.49, 52.84], [2.74, 9.63, 51.8], [3.74, 11.49, 48.67], [2.73, 9.63, 47.63], [2.73, 9.63, 45.19], [3.74, 11.49, 44.14], [2.74, 9.62, 41.01], [3.75, 11.48, 39.97], [3.76, 11.48, 37.53], [2.74, 9.62, 36.48], [5.85, 15.22, 56.33], [0.65, 17.08, 55.28], [0.65, 17.08, 52.84], [5.85, 15.22, 51.8], [0.64, 17.08, 48.67], [5.83, 15.21, 47.63], [5.83, 15.21, 45.19], [0.64, 17.08, 44.14], [5.85, 15.21, 41.01], [0.65, 17.07, 39.98], [0.66, 17.07, 37.54], [5.85, 15.21, 36.51], [2.74, 13.36, 56.33], [3.76, 15.22, 55.28], [3.75, 15.22, 52.84], [2.74, 13.36, 51.8], [3.74, 15.21, 48.67], [2.73, 13.35, 47.63], [2.73, 13.35, 45.19], [3.74, 15.22, 44.14], [2.74, 13.35, 41.01], [3.75, 15.21, 39.97], [3.75, 15.22, 37.53], [2.74, 13.35, 36.51], [5.85, 0.32, 56.33], [0.65, 2.18, 55.28], [0.65, 2.18, 52.84], [5.85, 0.32, 51.8], [0.64, 2.17, 48.67], [5.83, 0.31, 47.63], [5.83, 0.31, 45.19], [0.64, 2.18, 44.14], [5.85, 0.31, 41.01], [0.65, 2.17, 39.97], [0.65, 2.18, 37.53], [5.85, 0.3, 36.51], [2.74, 17.08, 56.33], [3.76, 0.32, 55.28], [3.75, 0.32, 52.84], [2.74, 17.08, 51.8], [3.74, 0.31, 48.67], [2.73, 17.08, 47.63], [2.73, 17.08, 45.19], [3.74, 0.31, 44.14], [2.74, 17.07, 41.01], [3.75, 0.31, 39.97], [3.75, 0.31, 37.53], [2.74, 17.07, 36.48], [5.85, 4.04, 56.33], [0.65, 5.9, 55.28], [0.65, 5.91, 52.84], [5.85, 4.04, 51.8], [0.64, 5.9, 48.67], [5.83, 4.04, 47.63], [5.83, 4.04, 45.19], [0.64, 5.9, 44.14], [5.85, 4.03, 41.01], [0.65, 5.89, 39.98], [0.66, 5.88, 37.54], [5.85, 4.04, 36.49], [2.74, 2.18, 56.33], [3.76, 4.04, 55.28], [3.75, 4.04, 52.84], [2.74, 2.18, 51.8], [3.74, 4.04, 48.67], [2.73, 2.17, 47.63], [2.73, 2.18, 45.19], [3.74, 4.04, 44.14], [2.74, 2.17, 41.01], [3.75, 4.03, 39.97], [3.76, 4.04, 37.53], [2.74, 2.17, 36.5], [2.74, 5.91, 56.33], [3.76, 7.77, 55.28], [3.75, 7.77, 52.84], [2.74, 5.91, 51.8], [3.74, 7.76, 48.67], [2.73, 5.9, 47.63], [2.73, 5.9, 45.19], [3.74, 7.76, 44.14], [2.74, 5.9, 41.01], [3.75, 7.76, 39.97], [3.74, 7.76, 37.53], [2.74, 5.89, 36.49]], "largest_force_eV_per_A": 0.045}, "notes_on_the_results": {"warnings": ["CuInTe₂'s bare levels, and so the dipole, are those of its partly filled plane, and may be far from a real surface's. So may the line-up, where the crystals hardly bond."]}, "run_times": ["structure search with the learned potential PET-MAD and D3 (216 atoms): 344 s on 16 vCPUs (AMD EPYC).", "r²SCAN+rVV10 potentials and edges of a bulk crystal in our DFT code, 2 runs (8 atoms): 5 to 7 s each on 16 vCPUs (AMD EPYC).", "HSE06 band edges of a bulk crystal in our DFT code, 2 runs (8 atoms): 5 to 14 s each on 16 vCPUs (AMD EPYC).", "r²SCAN+rVV10 relaxation of a slab in our DFT code (216 atoms): 1,315 s on 60 vCPUs (Intel Xeon).", "r²SCAN+rVV10 single point of a slab in our DFT code (216 atoms): 548 s on 60 vCPUs (Intel Xeon).", "r²SCAN+rVV10 relaxation of a slab in our DFT code, 2 runs (96 to 120 atoms): 152 to 329 s each on 16 vCPUs (AMD EPYC, Intel Xeon).", "r²SCAN+rVV10 single point of a slab in our DFT code, 2 runs (96 to 120 atoms): 63 to 408 s each on 16 vCPUs (Intel Xeon)."]}